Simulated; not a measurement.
{"property": "energy of slip along a plane", "host": "RuGa", "host_structure": "B2", "slip": "slip by [0 0 1] on (1 0 0)", "series": ["The slip by [0 0 1] on (1 0 0) in B2 crystals", "Slip in B2 RuGa"], "definition": "It's the generalised stacking-fault energy: the excess over the perfect crystal, for each unit of area, as the crystal above a plane slips on that below. Its highest value is the unstable fault energy, and isn't a dislocation's Peierls barrier. On the straight path the atoms and the cell relax only along the normal. Its second half mirrors its first. No atom relaxes along the vector, and the plane keeps its smallest cell, so a lower route may exist.", "method": "r²SCAN, with plane waves and PAW, in a leaning periodic cell of 14 atoms with no vacuum, and one slip plane in its 21 Å. The learned potential PET-MAD mapped 121 shifts, up to 1.1 Å to either side of the straight path. It found no route over 4% lower, and r²SCAN's top fell by under 2% when it was shaken and freed sideways. The plane waves faded out smoothly about a cutoff of 450 eV, with Gaussian smearing of 0.2 eV, and energies are taken to zero width. It was relaxed on 11×11×2 (generalised) k-points, and its energy is on 19×19×2 (generalised). The DFT code's search for lower electronic states ran on each final structure, and included magnetic ones. PBEsol, RPBE and LDA repeated the highest points as single points on r²SCAN's structures, at 360, 360 and 360 eV. The structures were scaled by 0.997 for PBEsol, 1.017 for RPBE and 0.989 for LDA, which brings the pure host to that functional's own volume. There is no spin–orbit coupling, and no vibration or temperature. Neighbours are listed out to 3.17 Å, or to 1.22 times the nearest one's distance if that is more.", "known_errors": "The energy of slip hasn't been checked against measurements. Cells half as long again moved six curves' tops by 0.3% on average. A search on a wider grid, with about four times the points, found no lower unbroken path for any of 20 curves drawn at random.", "doubts": ["Some of these results are doubtful; see the notes after them."], "geometry_r2SCAN": {"vector_in_the_printed_cells_ang": [0.0, -2.999, 0.0], "its_length_ang": 2.999, "gap_between_the_atomic_planes_ang": 1.499}, "straight_path": {"highest_energy_mJ_per_m2": {"r2SCAN": 1225, "PBEsol": 1332, "RPBE": 1087, "LDA": 1332}, "agreement": "The methods agree on the sign. They span 245, or 20% of their mean size.", "its_share_of_the_vector": 0.5, "steepest_slope_r2SCAN_GPa": 14.29, "curve_r2SCAN": {"share_of_the_vector": [0.1, 0.2, 0.3, 0.4, 0.5], "energy_mJ_per_m2": [252, 666, 968, 1158, 1225], "restoring_stress_GPa": [13.83, 12.41, 8.41, 4.52, 0.0], "expansion_along_the_normal_ang": [0.04, 0.13, 0.2, 0.26, 0.27], "largest_moment_muB": [0.0, 0.0, 0.34, 0.46, 0.48], "shortest_distance_across_the_plane_ang": ["Ru–Ga 2.49", "Ru–Ga 2.47", "Ru–Ga 2.47", "Ru–Ga 2.47", "Ru–Ga 2.47"]}, "at_the_highest_point_r2SCAN": {"on_the_coarser_mesh_mJ_per_m2": 1212, "nearest_inequivalent_atoms": [{"element": "Ru", "height_ang": -3.92, "neighbours_ang": "4 Ga at 2.595, 4 Ga at 2.604, 1 Ru at 2.936, 1 Ru at 2.992, 4 Ru at 2.999", "bader_charge_e": -0.53, "moment_muB": 0.18}, {"element": "Ga", "height_ang": -2.4, "neighbours_ang": "4 Ru at 2.554, 4 Ru at 2.604, 4 Ga at 2.999, 1 Ga at 3.007", "bader_charge_e": 0.51, "moment_muB": -0.0}, {"element": "Ru", "height_ang": -0.98, "neighbours_ang": "2 Ga at 2.467, 4 Ga at 2.554, 1 Ru at 2.936, 4 Ru at 2.999", "bader_charge_e": -0.39, "moment_muB": 0.48}, {"element": "Ga", "height_ang": 0.98, "neighbours_ang": "2 Ru at 2.467, 4 Ru at 2.526, 1 Ga at 2.884, 4 Ga at 2.999", "bader_charge_e": 0.43, "moment_muB": -0.0}, {"element": "Ru", "height_ang": 2.35, "neighbours_ang": "4 Ga at 2.526, 4 Ga at 2.604, 5 Ru at 2.999", "bader_charge_e": -0.59, "moment_muB": 0.04}, {"element": "Ga", "height_ang": 3.86, "neighbours_ang": "4 Ru at 2.590, 4 Ru at 2.604, 1 Ga at 2.884, 1 Ga at 2.985, 4 Ga at 2.999", "bader_charge_e": 0.56, "moment_muB": -0.0}], "cell_ang": [[2.999, 0.0, 0.0], [0.0, 2.999, 0.0], [0.0, -1.499, 21.259]], "atoms_ang": ["Ga 1.499 1.499 0.799", "Ru 0.000 0.000 2.301", "Ga 1.499 1.499 3.798", "Ru 0.000 0.000 5.293", "Ga 1.499 1.499 6.805", "Ru 0.000 0.000 8.229", "Ga 1.499 0.000 10.189", "Ru 0.000 1.499 11.561", "Ga 1.499 0.000 13.073", "Ru 0.000 1.499 14.560", "Ga 1.499 0.000 16.057", "Ru 0.000 1.499 17.552", "Ga 1.499 0.000 19.055", "Ru 0.000 1.499 20.557"]}}, "perfect_crystal_r2SCAN": {"space_group": "Pm-3m (221)", "unstrained_cell_to_which_the_indices_refer": {"a_ang": 2.999, "b_ang": 2.999, "c_ang": 2.999, "alpha": 90.0, "beta": 90.0, "gamma": 90.0}, "bulk_modulus_at_fixed_shape_and_sites_GPa": 225, "atoms": [{"element": "Ga", "neighbours_ang": "8 Ru at 2.597, 6 Ga at 2.999", "bader_charge_e": 0.55}, {"element": "Ru", "neighbours_ang": "8 Ga at 2.597, 6 Ru at 2.999", "bader_charge_e": -0.55}]}, "notes_on_the_results": {"doubts": ["r²SCAN gave atoms moments of up to 0.48 μB, though the host isn't a magnet. It tends to overstate metals' magnetism."]}, "run_times": ["r²SCAN relaxation of the perfect crystal, in the DFT code (2 atoms): 16 s on 8 vCPUs (AMD EPYC).", "a search of paths of slip on the learned potential PET-MAD (8 atoms): 23 s on 16 vCPUs (AMD EPYC).", "r²SCAN single points of the perfect crystal, in the DFT code (14 atoms): 104 s on 8 vCPUs (AMD EPYC).", "r²SCAN relaxations and single points along a slip, in the DFT code, 2 runs (14 atoms): 740 to 3,010 s each on 16 vCPUs (AMD EPYC 9755, Intel Xeon Platinum 8488C).", "PBEsol search for the perfect crystal's volume, in the DFT code (2 atoms): 5 s on 8 vCPUs (AMD EPYC).", "PBEsol single points on r²SCAN's structures, in the DFT code (14 atoms): 68 s on 16 vCPUs (AMD EPYC 9755).", "RPBE search for the perfect crystal's volume, in the DFT code (2 atoms): 6 s on 8 vCPUs (AMD EPYC).", "RPBE single points on r²SCAN's structures, in the DFT code (14 atoms): 73 s on 16 vCPUs (AMD EPYC 9755).", "LDA search for the perfect crystal's volume, in the DFT code (2 atoms): 4 s on 8 vCPUs (AMD EPYC).", "LDA single points on r²SCAN's structures, in the DFT code (14 atoms): 85 s on 16 vCPUs (AMD EPYC 9755)."]}